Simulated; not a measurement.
{"series": "Adsorption of the hydrogen halides on α-quartz SiO₂(0001) with 9.7 F per nm²", "what_changes": "the halogen", "about": "These values are gathered from the members' own records, and the series may have further members that aren't given here. A pair of members is compared in the methods that have both. The methods disagree on it if two put it in opposite orders, each by more than any stated margin, and it's otherwise too close to tell if one is within that margin. Signs are counted likewise. A percentage is null where the mean size is within the margin. Agreement between methods doesn't show that they're right.", "quantities": [{"quantity": "adsorption energy, in eV", "methods_and_checks": ["Plane-wave PAW DFT, with one adsorbate in a periodic slab's cell. A learned potential proposed the poses, r²SCAN+rVV10 relaxed the best, and the other functionals took its lowest structure, which they relaxed again on metals and left as it was elsewhere, so another form may be lower in them. Each value is for the lowest structure found in which the adsorbate stays whole, counted from the clean slab and the free adsorbate, and is negative for binding. A member that reacted in every start, or in effect in its lowest structure, is missing. Reactions weren't searched for and no barrier was calculated, so a member with no remark on a lower product may be only metastable too. Members can also differ in their cell, as each one's coverage shows, and unlike surfaces in their slab's thickness and in how fully they're ended."], "members": [{"member": "HF", "note": "0.7 per nm²; hydrogen-bonded; its class is unchecked against measurements", "r²SCAN+rVV10": -0.31, "rev-vdW-DF2": -0.22, "RPBE-D3": -0.18, "HSE06-D3": -0.23, "ωB97M-V": -0.27}, {"member": "HCl", "note": "0.7 per nm²; hydrogen-bonded; its class is unchecked against measurements", "r²SCAN+rVV10": -0.22, "rev-vdW-DF2": -0.16, "RPBE-D3": -0.16, "HSE06-D3": -0.2, "ωB97M-V": -0.2}, {"member": "HBr", "note": "0.7 per nm²; no bond to the surface; its class is unchecked against measurements", "r²SCAN+rVV10": -0.2, "rev-vdW-DF2": -0.15, "RPBE-D3": -0.16, "HSE06-D3": -0.2, "ωB97M-V": -0.19}], "agreement": {"margin": 0.05, "all methods": {"on_each_member's_sign": {"agree": 3, "disagree": 0}, "on_each_pair's_order": {"agree": 0, "disagree": 0, "too_close_to_tell": 3}}, "rev-vdW-DF2 against r²SCAN+rVV10": {"on_each_member's_sign": {"agree": 3, "disagree": 0}, "on_each_pair's_order": {"agree": 2, "disagree": 0, "too_close_to_tell": 1}, "mean_difference": 0.0667, "mean_absolute_difference_as_percent_of_the_mean_size": 27.4, "mean_absolute_difference_in_changes_between_members_as_percent_of_their_mean_size": 36.4}, "RPBE-D3 against r²SCAN+rVV10": {"on_each_member's_sign": {"agree": 3, "disagree": 0}, "on_each_pair's_order": {"agree": 0, "disagree": 0, "too_close_to_tell": 3}, "mean_difference": 0.0767, "mean_absolute_difference_as_percent_of_the_mean_size": 31.5, "mean_absolute_difference_in_changes_between_members_as_percent_of_their_mean_size": 81.8}, "HSE06-D3 against r²SCAN+rVV10": {"on_each_member's_sign": {"agree": 3, "disagree": 0}, "on_each_pair's_order": {"agree": 0, "disagree": 0, "too_close_to_tell": 3}, "mean_difference": 0.0333, "mean_absolute_difference_as_percent_of_the_mean_size": 13.7, "mean_absolute_difference_in_changes_between_members_as_percent_of_their_mean_size": 72.7}, "ωB97M-V against r²SCAN+rVV10": {"on_each_member's_sign": {"agree": 3, "disagree": 0}, "on_each_pair's_order": {"agree": 2, "disagree": 0, "too_close_to_tell": 1}, "mean_difference": 0.0233, "mean_absolute_difference_as_percent_of_the_mean_size": 9.6, "mean_absolute_difference_in_changes_between_members_as_percent_of_their_mean_size": 27.3}}}]}